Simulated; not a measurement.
{"subject": "a clean grain boundary", "material": "CuAl2 (θ phase)", "boundary": "(211) twin boundary", "method": "Plane-wave PAW DFT in our DFT code, at 0 K, without vibrations or spin–orbit coupling. The cell is a periodic bicrystal of 72 atoms, with two equivalent boundaries about 14 Å apart. r²SCAN relaxed its atoms (to 0.01 eV/Å, from a shaken start in place of the program's test for saddles) and its third vector, with the other two held at r²SCAN's bulk lattice. The boundary's energy is the bicrystal's excess over the perfect crystal, on the same k-points in the plane. The work of separation is the energy to part one boundary into two faces in the same repeat, so it has no plastic work and no larger reconstruction. The faces are as the cut leaves them, and may keep part of the boundary. r²SCAN relaxed the faces on a coarser mesh, and their energy is on the bicrystal's. The values in PBEsol and RPBE are single points on r²SCAN's structures, scaled evenly to each method's own bulk volume. The bicrystal's mesh has 148 k-points, a Gaussian smearing of 0.15 eV is extrapolated to none, and the smooth cutoff's middle is 450 eV in r²SCAN, 450 eV in PBEsol and 450 eV in RPBE. The search for lower electronic states was on for these energies.", "search": "Potentials only proposed the structures. 873 trials, many with annealing, varied the grains' slide and the boundary's number of atoms, in repeats of up to 2 coincidence cells, at the crystal's own composition. Most ran on the learned potential NEP89, and the learned potential PET-MAD ranked the best. The first two searches, which were independent, ended on the same energy. r²SCAN relaxed 2 candidates, and this is the lowest that ended soundly, or the simplest within 0.003 J/m² plus 0.7% of it. The cut is the weakest that the potential found among 59 flat and wavy ones.", "lab_check": "Our energies of conducting compounds' boundaries have no lab check, as we found no usable measurement.", "our_tests": "These are of samples from all our crystals. Of 62 boundaries searched again, about three times as long and from other seeds, 4 fell by 3 to 5% in energy and no other by over 1%. In 30, grains 1.7 times as thick changed the energy by 1.3% on average (at most 6.5%), and the excess volume by 0.03 Å (10% of its mean). Relaxing 13 again, with no symmetry and the program's own tolerances and test for saddles, left 12 within 0.5%, while one grain of the other transformed. On six, VASP's r²SCAN was within 3% of our DFT code's in the work of separation, and in the energy within 4%, or 0.003 J/m² for a twin of 0.02.", "doubts": ["Its work of separation is an upper bound, as a larger repeat or a further search may find a weaker cut."], "geometry": {"relation": "The upper grain is the lower one turned by 180° about the boundary's normal.", "disorientation_deg": 68, "lower_grain's_directions": {"x": "[01-1]"}, "r²SCAN_lattice_constants_A": [6.001, 6.001, 4.8], "in_series": ["twins by 180° about the boundary's normal"]}, "boundary_energy_J_m2": {"r²SCAN": 0.283, "PBEsol": 0.306, "RPBE": 0.264}, "work_of_separation_J_m2": {"r²SCAN": 2.2, "PBEsol": 2.37, "RPBE": 1.75}, "agreement": "The methods agree on the sign of the boundary's energy, and span 15% of r²SCAN's value. The methods agree on the sign of the work of separation, and span 28% of r²SCAN's value.", "r²SCAN_form": {"about": "A bond joins unlike atoms within 3.2 Å, so any between like atoms go uncounted. An atom is disturbed if its nearest shells, of twelve or more atoms, lie, as a root mean square, over a tenth of the shortest bond from their places in either grain. A hole's radius is the distance from its middle to the nearest nucleus. Counts are for one boundary.", "excess_volume_A3_per_A2": 0.0, "repeat_in_coincidence_cells": 1, "repeat's_area_A2": 36.9, "the_boundary's_plane_is": "no mirror or glide plane", "disturbed_atoms_per_nm2": 35.2, "net_bonds_missing_per_nm2": 2.7, "bonds_cut_in_separation_per_nm2": 19.0, "shortest_distances_A": {"bicrystal": {"Al–Al": 2.63, "Al–Cu": 2.45, "Cu–Cu": 2.38}, "bulk": {"Al–Al": 2.7, "Al–Cu": 2.56, "Cu–Cu": 2.4}}, "roomiest_hole's_radius_A": {"bicrystal": 2.11, "bulk": 1.85}}, "r²SCAN_sites": {"about": "The 12 most disturbed of the boundary's unlike sites, and then the bulk's.", "columns": ["element", "height_over_the_boundary_A", "in_each_repeat", "bonds", "shortest_bond_A", "mean_bond_A", "voronoi_volume_A3", "bader_charge_e"], "rows": [["Cu", -0.45, 1, 8, 2.49, 2.55, 12.4, -2.26], ["Al", -0.72, 1, 4, 2.45, 2.59, 15.4, 0.72], ["Al", 1.02, 1, 3, 2.45, 2.48, 15.2, 0.83], ["Cu", 0.71, 1, 8, 2.54, 2.68, 12.7, -1.33], ["Al", -1.02, 1, 4, 2.46, 2.65, 16.0, 1.05], ["Al", -1.07, 1, 5, 2.48, 2.59, 15.3, 1.28], ["Cu", 1.82, 1, 8, 2.49, 2.58, 12.7, -1.76], ["Cu", -1.74, 1, 7, 2.46, 2.52, 11.9, -2.07], ["Al", -1.36, 1, 3, 2.51, 2.57, 16.5, 0.89], ["Al", 1.32, 1, 4, 2.46, 2.52, 15.5, 1.14], ["Al", 1.49, 1, 4, 2.57, 2.63, 15.4, 0.53], ["Cu", -2.8, 1, 8, 2.45, 2.55, 12.0, -2.19], ["Cu", "bulk", null, 8, 2.56, 2.56, 12.1, -2.11], ["Al", "bulk", null, 4, 2.56, 2.56, 15.6, 1.06]]}, "r²SCAN_other_forms": [{"repeat_in_coincidence_cells": 1, "boundary_energy_J_m2": 0.435, "excess_volume_A3_per_A2": -0.01}], "r²SCAN_structure": {"about": "The relaxed bicrystal, in Cartesian Å. One boundary lies at z = 14.05, and the other at about 0.", "cell": [[7.685, 0.0, 0.0], [0.844, 4.802, 0.0], [0.0, 0.0, 28.107]], "atoms": ["Cu 1.46 2.08 0.71", "Al 5.30 4.05 1.02", "Al 6.82 1.18 1.32", "Al 2.38 4.43 1.49", "Al 3.80 1.88 1.70", "Cu 7.63 3.55 1.82", "Cu 5.32 0.29 3.06", "Al 1.45 2.05 3.26", "Al 3.84 4.22 3.68", "Al 6.15 2.61 3.71", "Al 8.48 4.70 4.01", "Cu 3.80 1.75 4.24", "Cu 2.29 3.20 5.41", "Al 5.29 0.21 5.61", "Al 7.63 2.36 5.94", "Al 2.30 0.74 6.06", "Al 4.64 2.90 6.36", "Cu 8.48 4.68 6.57", "Cu 6.13 1.35 7.73", "Al 2.28 3.13 7.96", "Al 3.78 0.49 8.30", "Al 6.96 3.68 8.35", "Al 0.79 1.00 8.70", "Cu 4.62 2.83 8.90", "Cu 3.13 4.27 10.11", "Al 6.11 1.30 10.27", "Al 0.79 3.39 10.55", "Al 3.16 1.79 10.76", "Al 5.46 4.00 11.04", "Cu 0.78 0.91 11.26", "Cu 6.94 2.46 12.32", "Al 3.10 4.13 12.70", "Al 7.82 4.72 12.98", "Al 4.71 1.72 13.03", "Al 1.51 1.98 13.33", "Cu 5.44 4.09 13.60", "Cu 7.07 2.72 14.77", "Al 3.23 0.75 15.07", "Al 1.70 3.62 15.37", "Al 6.15 0.37 15.55", "Al 4.73 2.92 15.76", "Cu 0.90 1.26 15.87", "Cu 3.21 4.51 17.11", "Al 7.08 2.75 17.32", "Al 4.69 0.58 17.73", "Al 2.38 2.19 17.76", "Al 0.05 0.10 18.07", "Cu 4.73 3.05 18.29", "Cu 6.24 1.60 19.46", "Al 3.24 4.59 19.67", "Al 0.90 2.44 19.99", "Al 6.23 4.06 20.11", "Al 3.89 1.90 20.41", "Cu 0.05 0.12 20.62", "Cu 2.40 3.45 21.79", "Al 6.25 1.67 22.02", "Al 4.75 4.31 22.35", "Al 1.57 1.12 22.41", "Al 7.74 3.80 22.76", "Cu 3.91 1.98 22.96", "Cu 5.40 0.54 24.17", "Al 2.41 3.50 24.32", "Al 7.74 1.41 24.60", "Al 5.37 3.01 24.81", "Al 3.07 0.81 25.09", "Cu 7.75 3.89 25.31", "Cu 1.59 2.34 26.37", "Al 5.43 0.67 26.75", "Al 0.71 0.08 27.03", "Al 3.82 3.08 27.09", "Al 7.02 2.82 27.39", "Cu 3.09 0.71 27.65"]}, "run_times": ["search for the boundary's low forms, on the learned potential NEP89 (in LAMMPS) and the learned potential PET-MAD, 2 runs: 427 to 443 s each on 16 vCPUs (AMD EPYC).", "r²SCAN relaxation of the bulk, in our DFT code (6 atoms): 121 s on 16 vCPUs (AMD EPYC).", "r²SCAN relaxation of one form of the boundary, with single points of it and of the perfect crystal, in our DFT code, 2 runs (60 to 72 atoms): 120 to 273 s each on 16 vCPUs (AMD EPYC).", "choice of the supercell (144 atoms): 2 s on 16 vCPUs (AMD EPYC).", "r²SCAN relaxation of the boundary's supercell, in our DFT code, 2 runs (144 atoms): 49 to 54 s each on 16 vCPUs (AMD EPYC).", "search for the weakest cut, on the learned potential PET-MAD (72 atoms): 50 s on 16 vCPUs (AMD EPYC).", "r²SCAN relaxation and single point of the cleaved cell, in our DFT code (72 atoms): 656 s on 16 vCPUs (AMD EPYC).", "r²SCAN single points of the bicrystal and the perfect crystal, in our DFT code, 2 runs (60 to 72 atoms): 336 to 493 s each on 16 vCPUs (AMD EPYC).", "PBEsol relaxation of the bulk, in our DFT code (6 atoms): 106 s on 16 vCPUs (AMD EPYC).", "PBEsol single points of the bicrystal and the perfect crystal, in our DFT code (72 atoms): 194 s on 16 vCPUs (AMD EPYC).", "PBEsol single point of the cleaved cell, in our DFT code (72 atoms): 185 s on 16 vCPUs (AMD EPYC).", "RPBE relaxation of the bulk, in our DFT code (6 atoms): 94 s on 16 vCPUs (AMD EPYC).", "RPBE single points of the bicrystal and the perfect crystal, in our DFT code (72 atoms): 201 s on 16 vCPUs (AMD EPYC).", "RPBE single point of the cleaved cell, in our DFT code (72 atoms): 199 s on 16 vCPUs (AMD EPYC)."]}